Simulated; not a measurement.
{"property": "binding of a point defect to a dislocation", "host": "Ru", "host_structure": "hcp", "dislocation": "prismatic ⟨a⟩ edge dislocation", "burgers_vector": "1/3⟨11-20⟩, 2.69 Å long", "line": "[0001]", "glide_plane": "{1-100}", "defect": "Rh in place of Ru", "series": ["Substitutes for Ru, and its vacancy, at the prismatic ⟨a⟩ edge dislocation in Ru, by defect", "Rh in place of Ru at the dislocations of Ru, by dislocation", "Substitutional Rh at the prismatic ⟨a⟩ edge dislocation in hcp elements, by host"], "definition": "The defect's energy in the perfect crystal less that at its best place found at the core, each over the same cell without it, so that a positive value means attraction. The defect is defined by the atoms added and removed, and may take any shape.", "cell": "A periodic cell of 648 atoms, 8.5 Å long along the line, has two straight dislocations of opposite sign. Each lies 21 Å from the nearest other, and the cell was strained to cancel its mean normal stresses across the line, which leaves shear stresses of up to 0.3 GPa. Like dislocations repeat every 37 Å on a glide plane, which makes a split or spread core narrower than a lone one. One dislocation takes the defect.", "method": "Plane-wave PAW DFT in our DFT code, at 0 K, with no vibrations or spin–orbit coupling. Every run has a cutoff of 330 eV (the middle of its fade, and below the program's default for many elements), with our DFT code's larger frozen core for Ru, and Gaussian smearing of 0.25 eV. PBEsol relaxed the structures, at its own lattice. The values in r²SCAN and RPBE are single points on those, scaled to each one's own volume. Each supercell's energy follows our DFT code's search for lower electronic states, magnetic ones included. The reference is a perfect supercell of 256 atoms with the same length along the line. Forces are under 0.02 eV/Å, with the atoms over 11 Å across the line from the defect held, on a 1×1×2 k-mesh that is shifted by a quarter step. Half-shifted meshes of 2×2×7 and 3×3×7 in the two cells, run from the same moments with no new search, change PBEsol's binding by +0.04 eV, which is added to each method's value. They also decide between places within 0.08 eV.", "search": "At the core the learned potential PET-MAD made 47 relaxations, from unlike sites and from random leaps. DFT relaxed 5 structures: the lowest of those and some sites picked for their strain or bonding. The perfect crystal was searched likewise, with 1 in DFT.", "known_errors": "This kind of calculation narrowly missed its check against measurements. r²SCAN gave 9 of 13 bindings within a factor of 1.5 (median error 18%), while H in Al, N in Fe, O in Ta and Ag in Al were 36 to 70% too weak. Differences between like cases had 13 of 16 signs right, but a median error of 53%, where 50% was allowed. That covers only the hosts Al, Fe, Ni, Cu, Ag, Ta and W. In a test with embedded-atom potentials, this cell bound a vacancy 27% more strongly in Mg and 57% more strongly in Zr than a cell over twice as wide. In 5 DFT repeats, a line at least half as long again changed the binding by 0.015 eV (3%) on average. In 11 random cases, a search twice as wide and from another seed changed none by over 0.03 eV (3%). On nine bindings in Al, Cu, Mo and W, eight of them in smaller cells, r²SCAN in VASP differed by 0.012 eV (2%) on average, and by at most 0.035 eV (9%). On 27 in Al, Nb and Ta it differed by 0.029 eV (4%) on average, and most for Fe, whose moments differed too: by 0.12 eV (14%) in Ta, and by 0.23 eV in Nb, where our DFT code found no binding. In 58 tests of r²SCAN, PBEsol and RPBE on small cells, these settings gave forces within 0.5% of those at 600 eV with the default cores.", "binding_energy_eV": {"PBEsol": 0.26, "r²SCAN": 0.31, "RPBE": 0.3}, "agreement": "All find attraction. They span 0.05 eV, or 17% of their mean size.", "by_place": {"about": "PBEsol's binding at each unlike place that it relaxed, on the relaxations' mesh, plus the finer meshes' change of the best place's binding. So the other rows can be 0.1 eV off.", "columns": ["x from the core's middle (Å)", "y", "the clean site's volume (% over the crystal's)", "nearest atoms", "binding (eV)"], "rows": [[-1.1, 1.2, 21.2, "12 Ru at 2.59–3.05 Å", 0.26], [2.3, 1.2, 13.3, "11 Ru at 2.58–3.06 Å", 0.19], [0.6, 2.0, 11.1, "9 Ru at 2.43–2.90 Å", 0.11], [0.5, -3.6, -5.0, "12 Ru at 2.58–2.66 Å", 0.02], [16.1, 0.2, 0.0, "12 Ru at 2.64–2.70 Å", 0.01, "between the dislocations"]]}, "structures_in_PBEsol": {"about": "Of the main states. Atoms are given in Å from the guest, with z along the line, and at the core y normal to {1-100}. The crystal's nearest neighbours are 2.66 Å apart. A Löwdin charge depends on its basis, and suits only a comparison of the two places.", "clean_core": {"atoms_unlike_the_crystal's_by_common_neighbour_analysis_in_4.25_ang_of_line": {"bcc": 1, "other": 9}}, "at_the_core": {"ang_from_the_core's_middle": 1.6, "side": "away from the extra half-plane (stretched)", "clean_site's_Voronoi_volume_percent_over_the_crystal's": 21.2, "nearest_atoms": "12 Ru at 2.59–3.05 Å", "ang_off_its_site": 0.05, "host_atoms_that_moved_over_0.3_bonds": 0, "Lowdin_charge_e": 0.13, "moment_added_to_the_cell_muB": 0.0, "atoms": ["Rh 0.00 0.00 0.00", "Ru 0.25 -2.58 0.00", "Ru -1.46 2.25 0.00", "Ru -1.55 0.77 -2.13", "Ru -1.55 0.77 2.13", "Ru 1.74 2.17 0.00", "Ru -0.96 -1.67 -2.13", "Ru -0.96 -1.67 2.13", "Ru 1.82 0.74 -2.12", "Ru 1.82 0.74 2.12", "Ru -3.04 0.01 0.00", "Ru 1.47 -1.62 -2.12", "Ru 1.47 -1.62 2.13", "Ru -2.27 -2.47 0.00", "Ru 3.45 -0.05 0.00", "Ru 0.15 2.85 -2.12", "Ru 0.15 2.85 2.12", "Ru 2.75 -2.52 0.00"]}, "in_the_perfect_crystal": {"nearest_atoms": "12 Ru at 2.64–2.70 Å", "ang_off_its_site": 0.0, "host_atoms_that_moved_over_0.3_bonds": 0, "Lowdin_charge_e": 0.2, "moment_added_to_the_cell_muB": 0.0, "atoms": ["Rh 0.00 0.00 0.00", "Ru -1.34 -0.78 2.13", "Ru -1.35 -0.78 -2.13", "Ru 0.00 1.56 2.13", "Ru 1.35 -0.78 2.13", "Ru 1.35 -0.78 -2.13", "Ru 0.00 1.56 -2.14", "Ru -1.35 2.34 0.00", "Ru 1.35 -2.33 0.00", "Ru 2.70 0.00 0.00", "Ru 1.34 2.34 0.00", "Ru -2.70 0.00 0.00", "Ru -1.35 -2.33 0.00", "Ru -2.69 1.56 -2.12", "Ru 0.00 -3.11 2.12", "Ru 0.00 -3.11 -2.13", "Ru -2.69 1.56 2.13", "Ru 2.70 1.56 2.12", "Ru 2.70 1.56 -2.13"]}}, "run_times": ["PBEsol relaxation of the host alone in the dipole's cell, with a search for lower electronic states, in our DFT code (648 atoms): 195 s on one H200.", "a search of a defect's sites and shapes, with the learned potential PET-MAD, 2 runs (256 to 648 atoms): 124 to 260 s each on 16 vCPUs (AMD EPYC).", "PBEsol relaxation of the defect in the dipole's cell, with a search for lower electronic states, in our DFT code, 5 runs (648 atoms): 143 to 157 s each on one H200.", "PBEsol single point of the host alone in the dipole's cell, on a finer mesh, in our DFT code (648 atoms): 81 s on one H200.", "PBEsol single point of the defect in the dipole's cell, on a finer mesh, in our DFT code, 2 runs (648 atoms): 77 to 79 s each on one H200.", "r²SCAN single point of the defect in the dipole's cell, with a search for lower electronic states, in our DFT code (648 atoms): 256 s on one H200.", "r²SCAN single point of the host alone in the dipole's cell, with a search for lower electronic states, in our DFT code (648 atoms): 259 s on one H200.", "RPBE single point of the defect in the dipole's cell, with a search for lower electronic states, in our DFT code (648 atoms): 136 s on one H200.", "RPBE single point of the host alone in the dipole's cell, with a search for lower electronic states, in our DFT code (648 atoms): 136 s on one H200.", "PBEsol relaxation of the host alone in the perfect supercell, with a search for lower electronic states, in our DFT code (256 atoms): 602 s on 16 vCPUs (AMD EPYC).", "PBEsol relaxation of the defect in the perfect supercell, with a search for lower electronic states, in our DFT code (256 atoms): 600 s on 16 vCPUs (AMD EPYC).", "PBEsol single point of the host alone in the perfect supercell, on a finer mesh, in our DFT code (256 atoms): 25 s on one H200.", "PBEsol single point of the defect in the perfect supercell, on a finer mesh, in our DFT code (256 atoms): 25 s on one H200.", "r²SCAN single point of the defect in the perfect supercell, with a search for lower electronic states, in our DFT code (256 atoms): 1,006 s on 16 vCPUs (AMD EPYC).", "r²SCAN single point of the host alone in the perfect supercell, with a search for lower electronic states, in our DFT code (256 atoms): 907 s on 16 vCPUs (AMD EPYC).", "RPBE single point of the defect in the perfect supercell, with a search for lower electronic states, in our DFT code (256 atoms): 588 s on 16 vCPUs (AMD EPYC).", "RPBE single point of the host alone in the perfect supercell, with a search for lower electronic states, in our DFT code (256 atoms): 582 s on 16 vCPUs (AMD EPYC)."]}